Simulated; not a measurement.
{"formula": "Fr2PoO3", "space_group": "P-3", "property": "effective masses", "method": {"name": "r²SCAN+rVV10 without spin–orbit coupling or phonons, as the bare bands' conductivity masses, averaged over each edge's carriers at 300 K", "program": "The DFT code and BoltzTraP2 26.3.1"}, "notes": ["A carrier's mass is the harmonic mean over directions.", "The distance to the next band is the least at one k-point, among the states within 0.1 eV of the edge.", "Spin–orbit coupling on its heavy atoms can change the masses markedly.", "Coordinates of k are in the reciprocal axes of the conventional cell.", "The remaining notes are on the crystal's structure and ground state.", "Nearly all the compounds of Fr and Po from which the hull is built are copies of like elements' compounds, so a missing competing phase is likelier than usual."], "caution": "Some of these results are doubtful; see the notes after them.", "values": {"electron_mass_mₑ": 1.1, "electron_masses_by_direction_mₑ": {"in the ab plane": 0.92, "along c": 1.6}, "electron_density_of_states_mass_mₑ": 1.7, "effective_density_of_conduction_states_at_300_K_per_cm3": 5.4e+19, "conduction_bottom_at": "near k = (0.33, 0.33, 0.29)", "distance_to_the_next_conduction_band_eV": 0.61, "hole_mass_mₑ": 3.8, "hole_masses_by_direction_mₑ": {"in the ab plane": 4.9, "along c": 2.7}, "hole_density_of_states_mass_mₑ": 5.6, "effective_density_of_valence_states_at_300_K_per_cm3": 3.3e+20, "valence_top_at": "A", "distance_to_the_next_valence_band_eV": 0.0}, "structure": {"cell": {"a": 6.931, "c": 7.942}, "sites": [["Fr", "1a", 0, 0, 0], ["Fr", "1b", 0, 0, 0.5], ["Fr", "2d", "1/3", "2/3", 0.1209], ["Po", "2d", "1/3", "2/3", 0.6407], ["O", "6g", 0.1183, 0.3912, 0.7576]], "relaxed_in": "r²SCAN+rVV10", "starting_structure": "a guess, made by putting other elements into another crystal's structure, with its cell estimated from like compounds, by learned potentials and a fit to DFT's volumes"}, "ground_state": {"method": "r²SCAN+rVV10", "program": "dft", "energy_above_hull_meV_per_atom": 0, "magnetic_order": "none"}, "notes_on_the_results": {"notes": ["The remaining notes are on the crystal's structure and ground state.", "Spin–orbit coupling narrows the gap in r²SCAN+rVV10 little, if at all. In our tests on such compounds of Pb, Bi or Po, that gap was typically 20 to 30% narrower than HSE06's, which may itself be too wide."], "on_the_method": {"known_error": "We have no test on bands as narrow as its holes', whose masses depend strongly on the functional, and whose real carriers often hop as small polarons, while in our tests the electrons' masses of 12 semiconductors were 8% off HSE06's."}}, "run_times": {"this_property": ["r²SCAN+rVV10 single point with band energies, 5 runs (12 atoms, 36 k-points): from 7 s (bands at 36 k-points) to 32 s (bands at 320 k-points) on 16 vCPUs (AMD EPYC), summing to 1.7 min.", "BoltzTraP2, band interpolation and Boltzmann transport (12 atoms, 8 bands, 501 irreducible k-points): 8 s on 4 vCPUs (Intel Xeon).", "Together these used 28 vCPU-minutes."]}}